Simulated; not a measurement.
{"material": "amorphous Al₆₅Si₃₅ oxide", "family": "silicate, aluminate and oxynitride glasses", "design": {"Al": 65, "Mg": 0, "Sr": 0, "La": 0, "Y": 0, "Sc": 0, "Ta": 0, "Ti": 0, "nitrogen": 0}, "nominal_atomic_percent": {"Al": 24.3, "Si": 13.08, "O": 62.62}, "method": "One small cell of this glass, which a learned potential quenched from the melt. r²SCAN in the DFT code relaxed the atoms without spin, in a cell whose volume the potential had set, and HSE06 was run on the result. A gap lies between a cell's highest filled and lowest empty levels at Γ, so tail and defect states count. The formation energy is from the elements' crystals and O₂ and N₂ molecules, with no correction. The quench is many orders of magnitude faster than any real melt's, and the glass has no hydrogen or pores, so a deposited film may be denser or lighter. This composition may crystallise or unmix when it is really melted.", "check_against_measurements": "None of these values has been checked against measurements.", "atoms_in_the_cell": {"Al": 20, "O": 52, "Si": 11}, "shows_crystalline_order": false, "formation_energy_ev_per_atom": -3.03, "r2scan_gap_ev": 4.624, "hse06_gap_ev": 5.718, "relaxation": {"converged": true, "steps": 6, "energy_change_ev": -0.076, "largest_force_left_ev_per_angstrom": 0.029}, "structure_from_the_learned_potential": {"cubic_cell_side_angstrom": 10.176, "positions_angstrom": {"Al": [[3.543, 7.457, 8.102], [4.931, 0.992, 6.078], [0.149, 5.839, 4.076], [7.679, 4.223, 5.158], [7.124, 6.196, 1.435], [8.858, 2.672, 7.703], [6.34, 1.378, 1.181], [8.256, 9.89, 9.005], [8.184, 3.906, 2.472], [9.627, 5.222, 9.747], [1.026, 9.889, 0.141], [5.01, 3.985, 2.462], [7.994, 1.084, 4.15], [0.001, 8.741, 5.107], [1.616, 7.576, 2.424], [0.529, 1.542, 5.398], [9.045, 2.255, 0.151], [3.555, 2.084, 0.624], [0.72, 1.77, 2.387], [4.312, 8.017, 2.853]], "O": [[3.272, 3.22, 9.474], [8.629, 9.607, 4.946], [5.732, 6.496, 0.4], [6.573, 4.803, 2.42], [1.718, 2.769, 5.654], [7.546, 2.842, 4.001], [6.539, 0.386, 5.504], [9.903, 8.01, 6.614], [2.77, 8.559, 3.533], [8.582, 5.31, 0.977], [4.936, 6.977, 4.047], [8.759, 5.058, 3.953], [6.858, 7.758, 5.608], [9.478, 3.556, 9.195], [3.896, 0.367, 4.834], [1.022, 8.563, 1.19], [2.055, 0.766, 2.886], [3.434, 5.928, 9.255], [7.551, 9.252, 7.595], [1.559, 4.477, 7.828], [7.333, 9.802, 0.366], [4.26, 0.495, 7.603], [2.643, 0.518, 9.935], [2.164, 2.91, 1.709], [10.049, 3.478, 2.022], [6.028, 5.173, 5.548], [5.286, 2.685, 6.118], [9.754, 6.656, 8.86], [1.059, 5.31, 5.405], [0.109, 1.135, 0.798], [1.867, 7.846, 8.067], [0.357, 7.583, 3.839], [3.501, 4.65, 6.325], [4.235, 8.609, 9.202], [4.965, 2.367, 1.79], [7.706, 2.565, 1.228], [1.259, 5.643, 2.6], [3.355, 7.193, 1.581], [5.342, 9.096, 2.034], [4.538, 7.124, 6.729], [3.925, 4.782, 1.352], [9.817, 1.51, 3.825], [8.273, 1.46, 8.942], [9.603, 1.519, 6.671], [1.276, 10.03, 5.191], [10.012, 9.297, 9.007], [5.027, 0.978, 10.092], [1.27, 4.879, 0.137], [7.237, 0.398, 2.658], [8.167, 3.889, 6.739], [4.266, 3.938, 3.983], [7.611, 7.73, 2.132]], "Si": [[0.27, 7.884, 8.108], [5.532, 6.834, 5.516], [4.727, 4.024, 5.491], [2.465, 4.521, 9.135], [7.389, 9.239, 6.015], [1.913, 4.259, 6.227], [4.09, 0.022, 9.12], [2.569, 10.088, 4.118], [6.941, 9.141, 1.839], [4.188, 6.166, 0.609], [1.303, 4.285, 1.688]]}}, "structure_relaxed_by_dft": {"cubic_cell_side_angstrom": 10.176, "positions_angstrom": {"Al": [[3.559, 7.478, 8.109], [4.938, 0.995, 6.071], [0.148, 5.839, 4.093], [7.683, 4.23, 5.169], [7.134, 6.2, 1.465], [8.811, 2.67, 7.679], [6.337, 1.365, 1.163], [8.249, 9.888, 9.002], [8.18, 3.888, 2.478], [9.608, 5.216, 9.724], [1.029, 9.872, 0.13], [5.004, 3.972, 2.469], [7.998, 1.077, 4.182], [0.018, 8.742, 5.106], [1.619, 7.581, 2.423], [0.51, 1.54, 5.411], [9.042, 2.249, 0.139], [3.562, 2.091, 0.606], [0.712, 1.748, 2.381], [4.32, 8.048, 2.848]], "O": [[3.267, 3.221, 9.451], [8.635, 9.584, 4.949], [5.731, 6.536, 0.467], [6.573, 4.79, 2.425], [1.688, 2.771, 5.698], [7.56, 2.841, 4.02], [6.559, 0.38, 5.522], [9.927, 7.982, 6.601], [2.77, 8.564, 3.543], [8.573, 5.308, 0.964], [4.946, 6.988, 4.024], [8.764, 5.052, 3.955], [6.854, 7.757, 5.595], [9.46, 3.55, 9.177], [3.898, 0.401, 4.81], [1.007, 8.543, 1.176], [2.053, 0.748, 2.867], [3.452, 5.942, 9.276], [7.547, 9.229, 7.601], [1.564, 4.525, 7.836], [7.328, 9.815, 0.378], [4.247, 0.469, 7.577], [2.652, 0.512, 9.93], [2.151, 2.893, 1.697], [10.038, 3.457, 2.034], [6.013, 5.174, 5.534], [5.319, 2.686, 6.119], [9.735, 6.659, 8.855], [1.072, 5.322, 5.416], [0.102, 1.12, 0.787], [1.879, 7.862, 8.102], [0.361, 7.581, 3.831], [3.51, 4.623, 6.337], [4.257, 8.617, 9.214], [4.961, 2.355, 1.785], [7.698, 2.561, 1.213], [1.257, 5.615, 2.614], [3.35, 7.218, 1.581], [5.363, 9.118, 2.03], [4.521, 7.152, 6.708], [3.924, 4.791, 1.363], [9.822, 1.496, 3.823], [8.264, 1.456, 8.931], [9.504, 1.517, 6.61], [1.28, 10.037, 5.187], [10.008, 9.299, 8.991], [5.034, 1.002, 10.052], [1.26, 4.879, 0.144], [7.261, 0.388, 2.678], [8.179, 3.948, 6.754], [4.261, 3.907, 3.99], [7.644, 7.736, 2.138]], "Si": [[0.277, 7.88, 8.107], [5.526, 6.834, 5.503], [4.733, 4.009, 5.49], [2.473, 4.539, 9.15], [7.4, 9.224, 6.022], [1.921, 4.268, 6.241], [4.097, 0.03, 9.106], [2.573, 10.094, 4.117], [6.968, 9.142, 1.854], [4.192, 6.18, 0.632], [1.287, 4.267, 1.691]]}}, "run_times": ["a learned potential's quench at 7 K/ps in LAMMPS, 4 melts to a run, 4 runs (396 to 404 atoms): 3,356 to 3,959 s each on 4 vCPUs (AMD EPYC).", "a learned potential's quench of 6 small cells in LAMMPS (83 atoms): 211 s on 4 vCPUs (AMD EPYC).", "r²SCAN relaxation, 6 runs (80 to 83 atoms): 39 to 115 s each on 16 vCPUs (AMD EPYC, Intel Xeon).", "r²SCAN single point, 6 runs (80 to 83 atoms): 9 to 30 s each on 16 vCPUs (AMD EPYC, Intel Xeon).", "HSE06 single point, 6 runs (80 to 83 atoms): 13 to 26 s each on 16 vCPUs (AMD EPYC, Intel Xeon)."]}